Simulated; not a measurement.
{"series": "The cleavage of 2H crystals on (0 0 0 1)", "what_changes": "the crystal", "about": "These values are gathered from the members' own records, and the series may have further members that aren't given here. A pair of members is compared in the methods that have both. The methods disagree on it if two put it in opposite orders, each by more than any stated margin, and it's otherwise too close to tell if one is within that margin. Signs are counted likewise. A percentage is null where the mean size is within the margin. Agreement between methods doesn't show that they're right.", "quantities": [{"quantity": "the lowest relaxed work of separation, in J/m²", "methods_and_checks": ["The work of separation is the energy to part the crystal at a cut, per unit area, and so is the sum of the two new faces' energies. The rigid one moves the two sides apart with no atom relaxed, and the traction is its slope with the opening. r²SCAN+rVV10 relaxed a member in VASP 6.6.1 (a patched build), and any other functional is a single point on its structures, strained to its own lattice but for HSE06 and r²SCAN+rVV10. On the cases calculated so far, the main method missed its check against published measurements, most of them taken from abstracts or at second hand: Griffith's toughness was off by 31% (0.18 MPa√m) at the median of 37 measured planes of brittle crystals, and too low in 25, and the order was right in 92% of the pairs whose measurements differ by over 30%. The plane of lowest toughness was one that is seen to cleave most readily in 36 of 47 crystals. "], "members": [{"member": "MoS2", "r2SCAN+rVV10": 0.396}, {"member": "MoSe2", "r2SCAN+rVV10": 0.373, "rev-vdW-DF2": 0.319, "optB88-vdW": 0.367}, {"member": "MoTe2", "r2SCAN+rVV10": 0.375, "rev-vdW-DF2": 0.336, "optB88-vdW": 0.362}, {"member": "WS2", "r2SCAN+rVV10": 0.397}, {"member": "WSe2", "rev-vdW-DF2": 0.316, "optB88-vdW": 0.363}]}, {"quantity": "the rigid work of separation, in J/m²", "methods_and_checks": ["The work of separation is the energy to part the crystal at a cut, per unit area, and so is the sum of the two new faces' energies. The rigid one moves the two sides apart with no atom relaxed, and the traction is its slope with the opening. r²SCAN+rVV10 relaxed a member in VASP 6.6.1 (a patched build), and any other functional is a single point on its structures, strained to its own lattice but for HSE06 and r²SCAN+rVV10. On the cases calculated so far, the main method missed its check against published measurements, most of them taken from abstracts or at second hand: Griffith's toughness was off by 31% (0.18 MPa√m) at the median of 37 measured planes of brittle crystals, and too low in 25, and the order was right in 92% of the pairs whose measurements differ by over 30%. The plane of lowest toughness was one that is seen to cleave most readily in 36 of 47 crystals. "], "members": [{"member": "MoS2", "r2SCAN+rVV10": 0.396}, {"member": "MoSe2", "r2SCAN+rVV10": 0.373, "rev-vdW-DF2": 0.319, "optB88-vdW": 0.367}, {"member": "MoTe2", "r2SCAN+rVV10": 0.375, "rev-vdW-DF2": 0.336, "optB88-vdW": 0.362}, {"member": "WS2", "r2SCAN+rVV10": 0.397}, {"member": "WSe2", "rev-vdW-DF2": 0.316, "optB88-vdW": 0.363}]}, {"quantity": "the peak of the rigid traction, in GPa", "methods_and_checks": ["The work of separation is the energy to part the crystal at a cut, per unit area, and so is the sum of the two new faces' energies. The rigid one moves the two sides apart with no atom relaxed, and the traction is its slope with the opening. r²SCAN+rVV10 relaxed a member in VASP 6.6.1 (a patched build), and any other functional is a single point on its structures, strained to its own lattice but for HSE06 and r²SCAN+rVV10. On the cases calculated so far, the main method missed its check against published measurements, most of them taken from abstracts or at second hand: Griffith's toughness was off by 31% (0.18 MPa√m) at the median of 37 measured planes of brittle crystals, and too low in 25, and the order was right in 92% of the pairs whose measurements differ by over 30%. The plane of lowest toughness was one that is seen to cleave most readily in 36 of 47 crystals. "], "members": [{"member": "MoS2"}, {"member": "MoSe2", "r2SCAN+rVV10": 1.7, "rev-vdW-DF2": 1.48, "optB88-vdW": 1.56}, {"member": "MoTe2", "r2SCAN+rVV10": 1.6, "rev-vdW-DF2": 1.42, "optB88-vdW": 1.42}, {"member": "WS2"}, {"member": "WSe2", "r2SCAN+rVV10": 1.72, "rev-vdW-DF2": 1.52, "optB88-vdW": 1.6}]}, {"quantity": "Griffith's toughness at its least, in MPa√m", "methods_and_checks": ["The work of separation is the energy to part the crystal at a cut, per unit area, and so is the sum of the two new faces' energies. The rigid one moves the two sides apart with no atom relaxed, and the traction is its slope with the opening. r²SCAN+rVV10 relaxed a member in VASP 6.6.1 (a patched build), and any other functional is a single point on its structures, strained to its own lattice but for HSE06 and r²SCAN+rVV10. On the cases calculated so far, the main method missed its check against published measurements, most of them taken from abstracts or at second hand: Griffith's toughness was off by 31% (0.18 MPa√m) at the median of 37 measured planes of brittle crystals, and too low in 25, and the order was right in 92% of the pairs whose measurements differ by over 30%. The plane of lowest toughness was one that is seen to cleave most readily in 36 of 47 crystals. "], "members": [{"member": "MoS2", "r2SCAN+rVV10": 0.138}, {"member": "MoSe2", "r2SCAN+rVV10": 0.132}, {"member": "MoTe2", "r2SCAN+rVV10": 0.131}, {"member": "WS2", "r2SCAN+rVV10": 0.143}, {"member": "WSe2", "r2SCAN+rVV10": 0.135}]}]}